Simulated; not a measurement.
{"material": "Pnnm InS(101) on P4₂/nmc HfO₂(101)", "family": "junctions of semiconductors and insulators", "design": {"substrate": "HfO2 P4_2/nmc", "film": "InS", "fit": 1}, "method": "One abrupt interface between two stoichiometric slabs in vacuum, at 0 K, with the film strained to the substrate. Indices are on the axes of each space group's standard setting. Each crystal was relaxed beforehand in r²SCAN+rVV10 in VASP. The learned potential PET-MAD ranked its faces and endings, and with D3 chose the arrangement, and but for magnetic metals and some other magnets set the film's thinning and inner displacements and each slab's far face, which DFT holds as they are. r²SCAN+rVV10 in our DFT code (PAW, 480 eV, dipole correction) relaxed up to 6 Å on each side of the interface, and the same atoms of each slab alone, for up to three pairs of endings. The values are those of the pair with the highest work of separation less the cost of its two cuts, which is the potential's less what the bare slabs gain in DFT. Band edges are those of the unstrained bulk crystals in HSE06, plus any spin–orbit shift from r²SCAN in VASP, lined up by the atoms' potentials in each slab's middle, and followed to the interface along any field there.", "check_against_measurements": {"summary": "The valence offsets were compared with published measurements on 103 pairs, whatever face was measured, and the conduction offsets on 40, many of them derived from measured gaps. They were 0.91 and 0.93 eV off (root mean square). Half of the valence offsets were within 0.38 eV, but 19 missed by over 1 eV, and the worst by 3.9 eV. Sorted afterwards, those with a face that is said to be made neutral by a partly filled plane, or with a warning of a field, did no better than predicting no change, and those with a gap of over 6 eV were about 1.2 eV off. The work and the dipole are unchecked. About a fifth of the library was added after this comparison: most of its magnets, ordered alloys and semimetals, every crystal of over 24 atoms, and those with Pr, Nd or a noble gas.", "properties": {"valence offset": {"bar": "missed, with a mean error in a change of 0.92 eV, against a bar of 0.35 and 1.76 for predicting no change", "least_change_taken_as_resolved": "0.95 eV"}, "conduction offset": {"bar": "missed, with a mean error in a change of 0.70 eV, against a bar of 0.35 and 1.42 for predicting no change", "least_change_taken_as_resolved": "0.95 eV"}}}, "warnings": ["Nothing tests how far the two crystals would react in time, or whether this interface could be grown. Other faces, endings or oxygen contents can give very different values."], "substrate": {"formula": "HfO2", "space_group": "P4_2/nmc", "lattice_lengths_A": [3.564, 3.564, 5.152], "face": "(101)", "cells_in_the_ending": 1, "outer_planes_before_relaxing": "O₂, Hf₂ at 0.9 Å, O₂ at 1.6 Å, O₂ at 3.1 Å", "on_the_relaxed_bare_face": "each element's outermost atom lies at a depth of 0.0 Å for O and 0.8 Å for Hf", "hse06_gap_eV": 6.3, "r2scan_rvv10_gap_without_spin_orbit_coupling_eV": 5.16, "spin_orbit_coupling_included": true, "bare_ionisation_energy_eV": 8.32, "bare_electron_affinity_eV": 2.02}, "film": {"formula": "InS", "space_group": "Pnnm", "lattice_lengths_A": [4.488, 10.7, 3.954], "face": "(101)", "cells_in_the_ending": 1, "outer_planes_before_relaxing": "In₂, S₄ at 0.4 Å, In₂ at 0.7 Å, In₂ at 3.0 Å", "on_the_relaxed_bare_face": "each element's outermost atom lies at a depth of 0.0 Å for S and 0.3 Å for In", "note": "The lattice lengths are the unstrained crystal's, and the bare levels the strained film's.", "hse06_gap_eV": 1.89, "r2scan_rvv10_gap_without_spin_orbit_coupling_eV": 1.48, "spin_orbit_coupling_included": true, "bare_ionisation_energy_eV": 5.91, "bare_electron_affinity_eV": 4.02}, "fit": "1 cell of InS(101) on 3 of HfO₂(101), with [10-1] along [10-1], in 67.0 Å² and 190 atoms; the film is strained by +4.7% and −0.1% in the plane and −1.2% along its normal", "values": {"valence_offset_eV": 2.53, "conduction_offset_eV": -1.89, "work_of_separation_J_per_m2": 0.9, "shortest_distance_across_A": 2.26, "interface_dipole_eV": 0.11, "alignment": "straddling (type I), with the lower conduction edge in InS and the higher valence edge in InS"}, "standard_errors": {}, "definitions": {"valence_offset_eV": "The film's valence edge less the substrate's.", "conduction_offset_eV": "The film's conduction edge less the substrate's.", "work_of_separation_J_per_m2": "The energy to part the interface into two relaxed slabs, with the film still strained.", "shortest_distance_across_A": "The shortest distance between an atom of the substrate and one of the film.", "interface_dipole_eV": "How far joining raises the film's levels against the substrate's, from where a common vacuum level puts them."}, "search": ["the learned potential PET-MAD, with D3's dispersion, relaxed 32 placings, and has a work of separation of 0.94 J/m² for this one", "HfO₂ ends, before relaxing and in one cell of its face, in O₂, Hf₂ at 0.9 Å, O₂ at 1.6 Å, O₂ at 3.1 Å", "InS ends, before relaxing and in one cell of its face, in In₂, S₄ at 0.4 Å, In₂ at 0.7 Å, In₂ at 3.0 Å"], "other_endings": [], "bonding": "shortest distance across 2.26 Å (In–O, the film's atom first); contacts within 1.17 times their covalent radii and 0.7 Å of both atoms' shortest: In–O 4.5 per nm² at 2.26–2.40 Å, S–Hf 3.0 per nm² at 2.59–2.87 Å", "structure": {"cell_A": [[0.0, 6.265, 0.0], [-10.693, 0.0, 0.0], [0.0, 0.0, 56.0]], "symbols": "O O Hf Hf O O O O Hf Hf O O O O Hf Hf O O O O Hf Hf O O O O Hf Hf O O O O Hf Hf O O O O Hf Hf O O O O Hf Hf O O O O Hf Hf O O O O Hf Hf O O O O Hf Hf O O O O Hf Hf O O O O Hf Hf O O O O Hf Hf O O O O Hf Hf O O O O Hf Hf O O O O Hf Hf O O O O Hf Hf O O O O Hf Hf O O O O Hf Hf O O O O Hf Hf O O In In S S S S In In In In S S S S In In In In S S S S In In In In S S S S In In In In S S S S In In In In S S S S In In In In S S S S In In In In S S S S In In", "substrate_atoms": 126, "positions_from_the_learned_potential_A": [[-5.36, 5.68, 6.87], [-7.13, 2.24, 7.08], [-7.12, 4.52, 7.8], [-5.35, 1.3, 7.71], [-5.34, 3.64, 8.39], [-7.13, 0.11, 8.63], [-5.35, 1.51, 9.77], [-7.13, 4.26, 10.04], [-7.13, 0.28, 10.68], [-5.35, 3.38, 10.63], [-5.35, 5.68, 11.26], [-7.13, 2.15, 11.53], [-5.35, 3.57, 12.72], [-7.13, 0.02, 13.0], [-7.13, 2.3, 13.59], [-5.35, 5.43, 13.59], [-5.35, 1.45, 14.18], [-7.13, 4.17, 14.47], [-5.35, 5.59, 15.65], [-7.13, 2.05, 15.93], [-7.13, 4.33, 16.52], [-5.35, 1.2, 16.52], [-5.35, 3.47, 17.11], [-7.13, 6.2, 17.4], [-5.35, 1.36, 18.58], [-7.13, 4.08, 18.86], [-7.13, 0.09, 19.45], [-5.35, 3.22, 19.45], [-5.35, 5.5, 20.05], [-7.13, 1.96, 20.33], [-5.38, 3.42, 21.54], [-7.17, 6.12, 21.84], [-7.08, 2.16, 22.41], [-5.37, 5.31, 22.44], [-5.31, 1.23, 22.87], [-7.15, 4.01, 23.37], [-5.42, 5.49, 24.55], [-6.98, 1.82, 24.75], [-7.1, 4.17, 25.47], [-5.23, 1.05, 25.55], [-5.27, 3.32, 26.03], [-7.48, 6.05, 26.24], [-1.8, 5.68, 6.87], [-3.56, 2.24, 7.08], [-3.55, 4.52, 7.8], [-1.79, 1.3, 7.71], [-1.78, 3.64, 8.39], [-3.57, 0.11, 8.63], [-1.79, 1.51, 9.77], [-3.56, 4.26, 10.04], [-3.56, 0.28, 10.68], [-1.78, 3.38, 10.63], [-1.78, 5.68, 11.26], [-3.56, 2.15, 11.53], [-1.78, 3.57, 12.72], [-3.56, 0.02, 13.0], [-3.56, 2.3, 13.59], [-1.78, 5.43, 13.59], [-1.78, 1.45, 14.18], [-3.56, 4.17, 14.47], [-1.78, 5.59, 15.65], [-3.56, 2.05, 15.93], [-3.56, 4.33, 16.52], [-1.78, 1.2, 16.52], [-1.78, 3.47, 17.11], [-3.56, 6.2, 17.4], [-1.78, 1.36, 18.58], [-3.56, 4.08, 18.86], [-3.56, 0.09, 19.45], [-1.78, 3.22, 19.45], [-1.78, 5.5, 20.05], [-3.56, 1.96, 20.33], [-1.8, 3.35, 21.52], [-3.54, 6.1, 21.78], [-3.58, 2.13, 22.37], [-1.77, 5.23, 22.31], [-1.8, 1.24, 23.04], [-3.59, 4.04, 23.25], [-1.63, 5.34, 24.37], [-3.54, 1.95, 24.75], [-3.59, 4.2, 25.26], [-1.79, 0.89, 25.21], [-1.86, 3.5, 26.2], [-3.42, 6.06, 26.05], [-8.93, 5.68, 6.87], [-10.69, 2.24, 7.08], [-10.68, 4.52, 7.8], [-8.92, 1.3, 7.71], [-8.91, 3.64, 8.39], [-0.01, 0.11, 8.63], [-8.91, 1.51, 9.77], [-10.69, 4.26, 10.04], [-10.69, 0.28, 10.68], [-8.91, 3.38, 10.63], [-8.91, 5.68, 11.26], [-10.69, 2.15, 11.53], [-8.91, 3.57, 12.72], [0.0, 0.02, 13.0], [0.0, 2.3, 13.59], [-8.91, 5.43, 13.59], [-8.91, 1.45, 14.18], [0.0, 4.17, 14.47], [-8.91, 5.59, 15.65], [0.0, 2.05, 15.93], [0.0, 4.33, 16.52], [-8.91, 1.2, 16.52], [-8.91, 3.47, 17.11], [0.0, 6.2, 17.4], [-8.91, 1.36, 18.58], [0.0, 4.08, 18.86], [0.0, 0.09, 19.45], [-8.91, 3.22, 19.45], [-8.91, 5.5, 20.05], [0.0, 1.96, 20.33], [-8.87, 3.35, 21.52], [-10.68, 6.14, 21.82], [-0.01, 2.09, 22.38], [-8.91, 5.19, 22.38], [-8.9, 1.36, 23.11], [-10.68, 3.94, 23.2], [-9.12, 5.44, 24.39], [-0.11, 1.99, 24.8], [-10.65, 4.15, 25.26], [-8.87, 1.06, 25.19], [-8.89, 3.21, 25.8], [-0.01, 6.17, 26.29], [-4.73, 3.54, 48.85], [-7.68, 0.41, 48.85], [-10.45, 3.7, 49.13], [-1.96, 0.56, 49.13], [-7.18, 4.13, 49.02], [-5.22, 0.99, 49.02], [-2.04, 4.39, 48.69], [-10.37, 1.26, 48.7], [-4.74, 0.61, 46.51], [-7.67, 3.74, 46.52], [-10.47, 0.84, 46.11], [-1.94, 3.97, 46.11], [-7.2, 1.19, 46.12], [-5.21, 4.32, 46.12], [-2.19, 1.44, 45.79], [-10.22, 4.57, 45.79], [-4.82, 4.13, 43.56], [-7.6, 1.01, 43.57], [-10.51, 4.39, 43.22], [-1.89, 1.26, 43.23], [-7.25, 4.74, 43.17], [-5.18, 1.59, 43.17], [-2.25, 4.99, 42.83], [-10.16, 1.86, 42.82], [-4.82, 1.39, 40.63], [-7.6, 4.54, 40.64], [-10.51, 1.65, 40.29], [-1.89, 4.79, 40.29], [-7.25, 2.01, 40.24], [-5.18, 5.12, 40.24], [-2.25, 2.25, 39.9], [-10.16, 5.39, 39.89], [-4.82, 4.92, 37.7], [-7.6, 1.8, 37.7], [-10.51, 5.17, 37.36], [-1.89, 2.05, 37.36], [-7.25, 5.53, 37.31], [-5.18, 2.38, 37.3], [-2.25, 5.78, 36.96], [-10.16, 2.65, 36.96], [-4.82, 2.18, 34.77], [-7.6, 5.33, 34.77], [-10.51, 2.44, 34.42], [-1.89, 5.58, 34.43], [-7.25, 2.79, 34.38], [-5.18, 5.91, 34.37], [-2.25, 3.04, 34.03], [-10.16, 6.17, 34.03], [-4.88, 5.79, 31.82], [-7.55, 2.64, 31.78], [-10.55, 5.99, 31.52], [-1.86, 2.87, 31.52], [-7.22, 0.17, 31.28], [-5.15, 3.28, 31.41], [-2.3, 0.36, 31.18], [-10.12, 3.47, 31.07], [-4.93, 3.2, 28.81], [-7.55, 6.22, 28.59], [-10.55, 3.2, 28.58], [-2.0, 0.15, 28.7], [-7.26, 3.76, 28.37], [-5.26, 0.8, 28.14], [-2.24, 3.84, 28.37], [-10.28, 0.52, 28.38]], "relaxed_positions_A": [[-5.36, 5.68, 6.87], [-7.13, 2.24, 7.08], [-7.12, 4.52, 7.8], [-5.35, 1.3, 7.71], [-5.34, 3.64, 8.39], [-7.13, 0.11, 8.63], [-5.35, 1.51, 9.77], [-7.13, 4.26, 10.04], [-7.13, 0.28, 10.68], [-5.35, 3.38, 10.63], [-5.35, 5.68, 11.26], [-7.13, 2.15, 11.53], [-5.35, 3.57, 12.72], [-7.13, 0.02, 13.0], [-7.13, 2.3, 13.59], [-5.35, 5.43, 13.59], [-5.35, 1.45, 14.18], [-7.13, 4.17, 14.47], [-5.35, 5.59, 15.65], [-7.13, 2.05, 15.93], [-7.13, 4.33, 16.52], [-5.35, 1.2, 16.52], [-5.35, 3.47, 17.11], [-7.13, 6.2, 17.4], [-5.35, 1.36, 18.58], [-7.13, 4.08, 18.86], [-7.13, 0.09, 19.45], [-5.35, 3.22, 19.45], [-5.35, 5.5, 20.05], [-7.13, 1.96, 20.33], [-5.38, 3.42, 21.53], [-7.17, 6.1, 21.82], [-7.07, 2.17, 22.42], [-5.37, 5.32, 22.44], [-5.31, 1.21, 22.8], [-7.15, 4.01, 23.36], [-5.42, 5.5, 24.54], [-6.96, 1.78, 24.67], [-7.11, 4.22, 25.47], [-5.25, 1.04, 25.59], [-5.29, 3.3, 25.98], [-7.43, 6.1, 26.24], [-1.8, 5.68, 6.87], [-3.56, 2.24, 7.08], [-3.55, 4.52, 7.8], [-1.79, 1.3, 7.71], [-1.78, 3.64, 8.39], [-3.57, 0.11, 8.63], [-1.79, 1.51, 9.77], [-3.56, 4.26, 10.04], [-3.56, 0.28, 10.68], [-1.78, 3.38, 10.63], [-1.78, 5.68, 11.26], [-3.56, 2.15, 11.53], [-1.78, 3.57, 12.72], [-3.56, 0.02, 13.0], [-3.56, 2.3, 13.59], [-1.78, 5.43, 13.59], [-1.78, 1.45, 14.18], [-3.56, 4.17, 14.47], [-1.78, 5.59, 15.65], [-3.56, 2.05, 15.93], [-3.56, 4.33, 16.52], [-1.78, 1.2, 16.52], [-1.78, 3.47, 17.11], [-3.56, 6.2, 17.4], [-1.78, 1.36, 18.58], [-3.56, 4.08, 18.86], [-3.56, 0.09, 19.45], [-1.78, 3.22, 19.45], [-1.78, 5.5, 20.05], [-3.56, 1.96, 20.33], [-1.79, 3.36, 21.52], [-3.54, 6.08, 21.77], [-3.58, 2.13, 22.38], [-1.77, 5.24, 22.32], [-1.81, 1.24, 23.03], [-3.59, 4.04, 23.25], [-1.64, 5.35, 24.38], [-3.57, 1.92, 24.72], [-3.6, 4.19, 25.26], [-1.8, 0.89, 25.23], [-1.86, 3.46, 26.15], [-3.44, 6.05, 26.05], [-8.93, 5.68, 6.87], [-10.69, 2.24, 7.08], [-10.68, 4.52, 7.8], [-8.92, 1.3, 7.71], [-8.91, 3.64, 8.39], [-0.01, 0.11, 8.63], [-8.91, 1.51, 9.77], [-10.69, 4.26, 10.04], [-10.69, 0.28, 10.68], [-8.91, 3.38, 10.63], [-8.91, 5.68, 11.26], [-10.69, 2.15, 11.53], [-8.91, 3.57, 12.72], [0.0, 0.02, 13.0], [0.0, 2.3, 13.59], [-8.91, 5.43, 13.59], [-8.91, 1.45, 14.18], [0.0, 4.17, 14.47], [-8.91, 5.59, 15.65], [0.0, 2.05, 15.93], [0.0, 4.33, 16.52], [-8.91, 1.2, 16.52], [-8.91, 3.47, 17.11], [0.0, 6.2, 17.4], [-8.91, 1.36, 18.58], [0.0, 4.08, 18.86], [0.0, 0.09, 19.45], [-8.91, 3.22, 19.45], [-8.91, 5.5, 20.05], [0.0, 1.96, 20.33], [-8.88, 3.36, 21.51], [-10.68, 6.13, 21.81], [-0.01, 2.1, 22.4], [-8.91, 5.19, 22.39], [-8.9, 1.34, 23.08], [-10.68, 3.95, 23.22], [-9.08, 5.43, 24.41], [-0.1, 1.95, 24.76], [-10.66, 4.16, 25.29], [-8.85, 1.07, 25.17], [-8.88, 3.2, 25.76], [-0.01, 6.13, 26.28], [-4.73, 3.54, 48.83], [-7.68, 0.41, 48.83], [-10.45, 3.69, 49.1], [-1.96, 0.56, 49.11], [-7.19, 4.13, 49.0], [-5.22, 0.99, 48.99], [-2.05, 4.39, 48.67], [-10.37, 1.26, 48.68], [-4.75, 0.61, 46.49], [-7.67, 3.74, 46.5], [-10.47, 0.84, 46.09], [-1.94, 3.97, 46.09], [-7.21, 1.19, 46.1], [-5.21, 4.32, 46.1], [-2.19, 1.44, 45.76], [-10.22, 4.57, 45.76], [-4.82, 4.13, 43.54], [-7.6, 1.01, 43.55], [-10.51, 4.38, 43.2], [-1.89, 1.26, 43.2], [-7.25, 4.74, 43.15], [-5.18, 1.59, 43.15], [-2.25, 4.99, 42.81], [-10.16, 1.86, 42.8], [-4.82, 1.39, 40.61], [-7.6, 4.54, 40.62], [-10.51, 1.65, 40.27], [-1.89, 4.79, 40.27], [-7.25, 2.0, 40.22], [-5.18, 5.12, 40.21], [-2.25, 2.25, 39.88], [-10.16, 5.38, 39.87], [-4.82, 4.92, 37.68], [-7.6, 1.8, 37.68], [-10.51, 5.17, 37.34], [-1.89, 2.05, 37.34], [-7.25, 5.53, 37.29], [-5.18, 2.38, 37.28], [-2.25, 5.78, 36.94], [-10.16, 2.65, 36.94], [-4.82, 2.18, 34.74], [-7.6, 5.32, 34.75], [-10.51, 2.43, 34.4], [-1.89, 5.58, 34.41], [-7.25, 2.79, 34.35], [-5.18, 5.91, 34.35], [-2.25, 3.04, 34.01], [-10.16, 6.17, 34.01], [-4.87, 5.8, 31.82], [-7.57, 2.64, 31.79], [-10.56, 6.03, 31.47], [-1.86, 2.92, 31.48], [-7.22, 0.17, 31.28], [-5.18, 3.29, 31.4], [-2.3, 0.42, 31.16], [-10.11, 3.52, 31.04], [-4.92, 3.23, 28.84], [-7.55, 6.24, 28.63], [-10.55, 3.26, 28.51], [-1.98, 0.21, 28.65], [-7.25, 3.79, 28.31], [-5.24, 0.82, 28.17], [-2.25, 3.91, 28.37], [-10.26, 0.55, 28.39]], "largest_force_eV_per_A": 0.037}, "run_times": ["structure search with the learned potential PET-MAD and D3 (190 atoms): 649 s on 16 vCPUs (AMD EPYC).", "r²SCAN+rVV10 potentials and edges of a bulk crystal in our DFT code, 2 runs (6 to 8 atoms): 4 to 10 s each on 16 vCPUs (AMD EPYC, Intel Xeon).", "HSE06 band edges of a bulk crystal in our DFT code, 2 runs (6 to 8 atoms): 7 to 8 s each on 16 vCPUs (AMD EPYC).", "r²SCAN+rVV10 relaxation of a slab in our DFT code, 3 runs (64 to 190 atoms): 93 to 1,184 s each on 16 vCPUs (AMD EPYC).", "r²SCAN+rVV10 single point of a slab in our DFT code, 3 runs (64 to 190 atoms): 36 to 298 s each on 16 vCPUs (AMD EPYC, Intel Xeon)."]}